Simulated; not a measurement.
{"series": "the Ru 3d line of Ru that is bonded to nine Ru and one O at an interface, from that of the Ru electrode there, by the stack", "what_changes": "the stack, and the atom's own place and strain", "about": "These values are gathered from the members' own records, and the series may have further members that aren't given here. A pair of members is compared in the methods that have both. The methods disagree on it if two put it in opposite orders, each by more than any stated margin, and it's otherwise too close to tell if one is within that margin. Signs are counted likewise. A percentage is null where the mean size is within the margin. Agreement between methods doesn't show that they're right.", "quantities": [{"quantity": "its shift, in eV", "methods_and_checks": ["XPS binding energies by ΔSCF in VASP 6.6.1, with plane waves to 420 eV and PAW potentials, in the meta-GGA r²SCAN, the meta-GGA LAK and the GGA PBEsol, each self-consistent. A binding energy is the total energy with one core electron taken from one atom, less the ground state's, with the atoms held. The valence electrons relax about the hole. The hole is spherical and has no spin, and the other core electrons are frozen, so there are no multiplets, spin–orbit splittings, satellites or widths. The structures were relaxed beforehand in our DFT code's r²SCAN. The runs have the one k-point (¼, ¼, 0), 0.2 eV of Gaussian smearing and no spin. The electron goes to the Fermi level, so the cell stays neutral. The hole's periodic images are removed by this study's own model of a Gaussian charge between grounded plates, with the oxide's calculated optical permittivity. The metal's electrons screen the hole, partly on its own atom, whose gain is counted in the bands within about 1 eV of the Fermi level. Holes are made only in the metal and within about 5.5 Å of it, since in so small a cell a further one and its images can pull the oxide's conduction band down to the Fermi level. Each binding energy is calculated as a difference from the same line in a gas. A shift uses no measured value. Against measurements, this study's HSE06 values (r²SCAN's at metals) were off on average by 0.32 eV (28.4%) in 55 shifts of atoms at interfaces or defects (with the right sign in 50 of the 51 of 0.3 eV or more), 0.33 eV (12.1%) in 16 shifts between layers (with the right sign in 16 of the 16 of 0.3 eV or more) and 0.42 eV (42% of a typical shift of 1 eV) in 38 lines counted from another element's or from a metal's Fermi level. Our marks are 25% with nine right signs in ten for each of the first two groups, and 0.5 eV for the third. By those, the first misses. Without GeO₂'s values, whose miss led us to change Ge's PAW file, the first group was 0.29 eV (26.6%) off, and the first misses. 49 more measured values have no calculated one. A measured peak's assignment to a bonding is itself often inferred, and some were measured on another shell, as Ga's and Ge's 3d. As a test of the frozen core, HSE06's shifts between gas molecules were set against all-electron ΔSCF in PySCF: Ru 3d was, in one shift, 0.19 eV (3%) too large. Each value is one atom's, in one small model, and atoms of one bonding differ by a few tenths of an eV in a glass. The core is frozen but for the hole."], "members": [{"member": "Ru14 in a stack of amorphous Al₂O₃ between Ru(0001) electrodes, in the electrode's outer plane at interface 2", "r²SCAN": -0.18, "LAK": -0.2, "PBEsol": -0.16}, {"member": "Ru70 in a stack of amorphous HfO₂ between Ru(0001) electrodes, in the electrode's outer plane at interface 1", "r²SCAN": -0.39, "LAK": -0.4, "PBEsol": -0.35}, {"member": "Ru8 in a stack of amorphous SiO₂ between Ru(0001) electrodes with 1.1 more O per nm², in the electrode's outer plane at interface 2", "r²SCAN": -0.32, "LAK": -0.35, "PBEsol": -0.27}], "agreement": {"margin": 0.1, "all methods": {"on_each_member's_sign": {"agree": 3, "disagree": 0}, "on_each_pair's_order": {"agree": 2, "disagree": 0, "too_close_to_tell": 1}}, "LAK against r²SCAN": {"on_each_member's_sign": {"agree": 3, "disagree": 0}, "on_each_pair's_order": {"agree": 2, "disagree": 0, "too_close_to_tell": 1}, "mean_difference": -0.02, "mean_absolute_difference_as_percent_of_the_mean_size": 6.7, "mean_absolute_difference_in_changes_between_members_as_percent_of_their_mean_size": 9.5}, "PBEsol against r²SCAN": {"on_each_member's_sign": {"agree": 3, "disagree": 0}, "on_each_pair's_order": {"agree": 2, "disagree": 0, "too_close_to_tell": 1}, "mean_difference": 0.0367, "mean_absolute_difference_as_percent_of_the_mean_size": 12.4, "mean_absolute_difference_in_changes_between_members_as_percent_of_their_mean_size": 14.3}}}]}